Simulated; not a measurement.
{"series": "Adsorption of EtOH on hydroxylated HfO₂, beyond DFT", "what_changes": "its form and face", "about": "These values are gathered from the members' own records, and the series may have further members that aren't given here. A pair of members is compared in the methods that have both. The methods disagree on it if two put it in opposite orders, each by more than any stated margin, and it's otherwise too close to tell if one is within that margin. Signs are counted likewise. A percentage is null where the mean size is within the margin. Agreement between methods doesn't show that they're right.", "quantities": [{"quantity": "adsorption energy, in eV", "methods_and_checks": ["Plane-wave PAW DFT, with one adsorbate in a periodic slab's cell. A learned potential proposed the poses, r²SCAN+rVV10 relaxed the best, and the other functionals took its lowest structure, which they relaxed again on metals and left as it was elsewhere, so another form may be lower in them. Each value is for the lowest structure found in which the adsorbate stays whole, counted from the clean slab and the free adsorbate, and is negative for binding. A member that reacted in every start, or in effect in its lowest structure, is missing. Reactions weren't searched for and no barrier was calculated, so a member with no remark on a lower product may be only metastable too. Members can also differ in their cell, as each one's coverage shows, and unlike surfaces in their slab's thickness and in how fully they're ended. The methods beyond DFT are single points on r²SCAN+rVV10's structures. The RPA takes the whole slab and PBEsol's orbitals, and rSE adds renormalised single excitations. A CCSD(T)-corrected value is RPA+rSE's on the slab, or failing that r²SCAN+rVV10's, plus CCSD(T)'s difference from it on a capped cluster."], "members": [{"member": "hydroxylated monoclinic HfO₂(-111), with 2.3 terminal OH and 2.3 bridging OH per nm²", "note": "0.8 per nm²; O bonded to the surface's Hf at 2.28 Å, hydrogen-bonded; in r²SCAN+rVV10 its class is unchecked against measurements; in RPA+rSE its class is unchecked against measurements", "RPA+rSE": -1.49, "RPA": -1.34, "r²SCAN+rVV10": -1.49, "rev-vdW-DF2": -1.31, "RPBE-D3": -1.2, "HSE06-D3": -1.44, "ωB97M-V": -1.51}, {"member": "hydroxylated monoclinic HfO₂(001), with 7.6 bridging OH per nm²", "note": "0.9 per nm²; O bonded to the surface's Hf at 2.35 Å, hydrogen-bonded; in r²SCAN+rVV10 its class is unchecked against measurements; in RPA+rSE its class is unchecked against measurements", "RPA+rSE": -1.23, "RPA": -1.04, "r²SCAN+rVV10": -1.22, "rev-vdW-DF2": -1.04, "RPBE-D3": -0.95, "HSE06-D3": -1.13, "ωB97M-V": -1.23}, {"member": "amorphous HfO₂ with 6.7 OH per nm²", "note": "0.8 per nm²; O bonded to the surface's Hf at 2.40 Å, reaching below the outermost atoms; in r²SCAN+rVV10 its class is unchecked against measurements; in RPA+rSE its class is unchecked against measurements", "RPA+rSE": -1.13, "RPA": -0.91, "r²SCAN+rVV10": -1.13, "rev-vdW-DF2": -0.95, "RPBE-D3": -0.94, "HSE06-D3": -1.1, "ωB97M-V": -1.17}], "agreement": {"margin": 0.05, "all methods": {"on_each_member's_sign": {"agree": 3, "disagree": 0}, "on_each_pair's_order": {"agree": 2, "disagree": 0, "too_close_to_tell": 1}}, "RPA against RPA+rSE": {"on_each_member's_sign": {"agree": 3, "disagree": 0}, "on_each_pair's_order": {"agree": 3, "disagree": 0}, "mean_difference": 0.187, "mean_absolute_difference_as_percent_of_the_mean_size": 14.5, "mean_absolute_difference_in_changes_between_members_as_percent_of_their_mean_size": 19.4}, "r²SCAN+rVV10 against RPA+rSE": {"on_each_member's_sign": {"agree": 3, "disagree": 0}, "on_each_pair's_order": {"agree": 3, "disagree": 0}, "mean_difference": 0.00333, "mean_absolute_difference_as_percent_of_the_mean_size": 0.3, "mean_absolute_difference_in_changes_between_members_as_percent_of_their_mean_size": 2.8}, "rev-vdW-DF2 against RPA+rSE": {"on_each_member's_sign": {"agree": 3, "disagree": 0}, "on_each_pair's_order": {"agree": 3, "disagree": 0}, "mean_difference": 0.183, "mean_absolute_difference_as_percent_of_the_mean_size": 14.3, "mean_absolute_difference_in_changes_between_members_as_percent_of_their_mean_size": 2.8}, "RPBE-D3 against RPA+rSE": {"on_each_member's_sign": {"agree": 3, "disagree": 0}, "on_each_pair's_order": {"agree": 2, "disagree": 0, "too_close_to_tell": 1}, "mean_difference": 0.253, "mean_absolute_difference_as_percent_of_the_mean_size": 19.7, "mean_absolute_difference_in_changes_between_members_as_percent_of_their_mean_size": 27.8}, "HSE06-D3 against RPA+rSE": {"on_each_member's_sign": {"agree": 3, "disagree": 0}, "on_each_pair's_order": {"agree": 2, "disagree": 0, "too_close_to_tell": 1}, "mean_difference": 0.06, "mean_absolute_difference_as_percent_of_the_mean_size": 4.7, "mean_absolute_difference_in_changes_between_members_as_percent_of_their_mean_size": 19.4}, "ωB97M-V against RPA+rSE": {"on_each_member's_sign": {"agree": 3, "disagree": 0}, "on_each_pair's_order": {"agree": 3, "disagree": 0}, "mean_difference": -0.02, "mean_absolute_difference_as_percent_of_the_mean_size": 1.6, "mean_absolute_difference_in_changes_between_members_as_percent_of_their_mean_size": 11.1}}}]}